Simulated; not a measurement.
{"formula": "BiGe5Te4", "space_group": "I4/mmm", "property": "phonon spectrum", "method": {"name": "harmonic phonons by finite displacements in r²SCAN+rVV10", "program": "Our DFT code for the forces and phonopy 4.13 for the interpolation, with our own scripts for the force constants and sums", "known_error": "In our tests of r²SCAN, 11 of 136 crystals with a measured structure had an imaginary mode, and in 7 crystals whose lowest mode was at 20i to 73i cm⁻¹, VASP's lay within 9 cm⁻¹ of it."}, "notes": ["The force constants are from frozen waves at 4 distinct wavevectors, on a superlattice that is at least 8 Å across.", "The electrons are smeared by 0.15 eV, which weakens any anomaly that comes from the Fermi surface.", "The zone's boundary is listed only where a wave doubles the cell.", "In a metal an imaginary mode can depend on the functional: in our test on a compound without moments, one of about 70i cm⁻¹ in r²SCAN was a real 75 in PBEsol.", "The k-points can move a metal's low modes far: in our tests a denser mesh raised one by half in one metal, and made a large imaginary one real in another.", "The dispersion's lines are in the reciprocal axes of the conventional cell, and run from Γ up to the wave that doubles the primitive cell. A point with * is interpolated, which is least sure for the lowest branches, and can make a real mode imaginary. On a superlattice under 10 Å across, a low mode with * can be off by half or more, as one was in our test of HfVGe.", "A negative frequency is an imaginary one.", "Wavevectors q are in the reciprocal axes of the conventional cell.", "The vibrations are calculated without spin–orbit coupling, which can shift them with such heavy atoms."], "caution": "Some of these results are doubtful; see the notes after them.", "values": {"has_imaginary_modes": true, "most_imaginary_frequency_cm-1": -111, "most_imaginary_at": "Γ", "highest_frequency_cm-1": 164, "optical_frequencies_at_gamma_cm-1": [-111, -90, -90, -54, -54, -36, -36, -19, -19, 30, 30, 37, 37, 52, 55, 55, 71, 71, 81, 85, 91, 94, 94, 96, 100, 125, 131], "frequencies_at_zone_boundary_cm-1": {"q = (0, 0, 1)": [-84, -84, -64, -64, -28, -28, -21, -21, -12, 19, 19, 20, 20, 40, 40, 48, 51, 54, 54, 71, 71, 82, 91, 94, 94, 96, 100, 110, 119, 123], "q = (1/2, 1/2, 0)": [-48, -16, 13, 24, 33, 33, 40, 40, 42, 43, 45, 47, 68, 70, 72, 73, 76, 76, 76, 81, 82, 84, 88, 88, 93, 101, 113, 113, 116, 118], "q = (1/2, 0, 1/2)": [21, 50, 66, 71, 80, 81, 89, 92, 101, 103, 104, 104, 105, 107, 110, 111, 112, 114, 114, 117, 119, 119, 121, 122, 140, 146, 151, 158, 161, 164]}, "dispersion_cm-1": {"(ζ, 0, 0)": {"ζ = 0": [-111, -90, -90, -54, -54, -36, -36, -19, -19, 0, 0, 0, 30, 30, 37, 37, 52, 55, 55, 71, 71, 81, 85, 91, 94, 94, 95, 101, 125, 131], "ζ = 1/2*": [-12, 53, 66, 70, 80, 89, 89, 96, 96, 101, 103, 103, 105, 107, 111, 112, 112, 114, 114, 117, 119, 120, 121, 122, 140, 146, 152, 156, 162, 164], "ζ = 1": [-84, -84, -64, -64, -28, -28, -21, -21, -12, 19, 19, 20, 20, 40, 40, 48, 51, 54, 54, 71, 71, 82, 91, 94, 94, 96, 100, 110, 119, 123]}, "(ζ, ζ, 0)": {"ζ = 0": [-111, -90, -90, -54, -54, -36, -36, -19, -19, 0, 0, 0, 30, 30, 37, 37, 52, 55, 55, 71, 71, 81, 85, 91, 94, 94, 95, 101, 125, 131], "ζ = 1/4*": [-69, 39, 51, 60, 66, 70, 70, 72, 74, 81, 83, 85, 85, 87, 88, 91, 92, 94, 94, 96, 96, 99, 101, 106, 109, 111, 121, 129, 134, 138], "ζ = 1/2": [-48, -16, 13, 24, 33, 33, 40, 40, 42, 43, 45, 47, 68, 70, 72, 73, 76, 76, 76, 81, 82, 84, 88, 88, 93, 101, 113, 113, 116, 118]}, "(0, 0, ζ)": {"ζ = 0": [-111, -90, -90, -54, -54, -36, -36, -19, -19, 0, 0, 0, 30, 30, 37, 37, 52, 55, 55, 71, 71, 81, 85, 91, 94, 94, 95, 101, 125, 131], "ζ = 1/2*": [-88, -88, -67, -59, -59, -32, -32, -19, -19, 10, 10, 24, 27, 27, 39, 39, 39, 54, 54, 71, 71, 73, 86, 90, 94, 94, 96, 107, 117, 140], "ζ = 1": [-84, -84, -64, -64, -28, -28, -21, -21, -12, 19, 19, 20, 20, 40, 40, 48, 51, 54, 54, 71, 71, 82, 91, 94, 94, 96, 100, 110, 119, 123]}}, "density_of_states": {"bin_width_cm-1": 10, "percent_of_modes": [0, 1, 1, 2, 4, 5, 8, 11, 14, 16, 13, 7, 5, 5, 2, 1, 0], "percent_imaginary": 4.4}, "mean_frequency_cm-1": null, "zero_point_energy_meV_per_atom": null, "vibrational_entropy_J_per_K_mol_atoms": null, "isochoric_heat_capacity_J_per_K_mol_atoms": null}, "structure": {"cell": {"a": 4.176, "c": 29.885}, "sites": [["Ge", "2a", 0, 0, 0], ["Ge", "4e", 0, 0, 0.2007], ["Ge", "4e", 0, 0, 0.3997], ["Bi", "2b", 0, 0, 0.5], ["Te", "4e", 0, 0, 0.1007], ["Te", "4e", 0, 0, 0.2995]], "relaxed_in": "r²SCAN+rVV10", "starting_structure": "a guess, made by putting other elements into a known structure and scaling its cell"}, "ground_state": {"method": "r²SCAN+rVV10", "program": "our DFT code", "energy_above_hull_meV_per_atom": 160, "magnetic_order": "none"}, "notes_on_the_results": {"notes": ["The imaginary modes weren't calculated again with more k-points, although too few can make one where the bands are steep.", "There are imaginary modes at 3 of the 4 wavevectors that were calculated. The lowest calculated mode is 111i cm⁻¹ at Γ. It has 66% of its kinetic energy on Ge and 31% on Te, and moves the atoms mostly along c. Ge moves furthest. So the crystal, as calculated, would distort at 0 K, unless zero-point motion prevents it. Heat can make such a structure stable, which harmonic phonons can't show.", "The sums over the modes don't count as values, since they need every mode to be real. With every imaginary mode, which is 4.4% of all, taken as a real one of the same size, the sums over the zone give a mean frequency of 88 cm⁻¹, a zero-point energy of 16.4 meV per atom, and at 298 K an entropy of 48.3 and a heat capacity of 24.5 J/(K·mol of atoms)."]}, "run_times": {"this_property": ["Our DFT code, r²SCAN+rVV10 single point (10 atoms, 392 k-points): 14 s on 4 vCPUs (AMD EPYC).", "Our DFT code, r²SCAN+rVV10 single point, 34 runs: from 18 s (10 atoms, 392 k-points) to 5.4 min (20 atoms, 196 k-points) on 16 vCPUs, summing to 40 min.", "phonopy, phonon spectrum and thermal properties from given force constants (10 atoms): 2 s on 4 vCPUs (AMD EPYC).", "phonopy, phonon density of states from given force constants (10 atoms): 2 s on 4 vCPUs (AMD EPYC).", "phonopy, phonon dispersion from given force constants (10 atoms): 2 s on 4 vCPUs (AMD EPYC).", "Together these used 11 vCPU-hours."]}}